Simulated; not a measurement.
{"subject": "The ideal tensile strength of the Σ3 (111)[1-10] symmetric tilt boundary of Mo (bcc), with C as an interstitial", "series": ["Tensile strength of the Σ3 (111)[1-10] symmetric tilt boundary of Mo (bcc) with guests, at 5.8 atoms per nm²", "Tensile strength of grain boundaries of Mo (bcc) with C"], "method": "Plane-wave PAW DFT in VASP 6.6.1 (our patched build, which its runs name), at 0 K, without vibrations or spin–orbit coupling. A periodic bicrystal is stretched along its boundaries' normal, with its width held at the bulk's and no shear strain, and its atoms are relaxed at each step. The strength is the highest normal stress on that path. r²SCAN, PBEsol and RPBE each have a path of their own, on their own lattice and with their own random shaking. The cell is too small for a crack or a dislocation to start locally, so this is an ideal strength, far above a real one. The cell has 30 sites, is 4.5 Å across at its narrowest, and has two equivalent boundaries about 14 Å apart. Their starting form was proposed by a search on potentials, relaxed by DFT in our DFT code, and scaled to VASP's lattice. Strains count from that clean cell's height. Each boundary has one C atom for every 0.17 nm², started at the site that was lowest for it in a wider cell, though another may be lower at this coverage. Whether so much would gather there isn't tested. A large guest's path starts compressed, and that of a small one on a site may start stretched. The clean boundary is pulled in the same cell, which may be wider than its smallest repeat, and so weaker. The steps are of 3% strain, until the stress has fallen by a fifth, or for three steps after its highest. Two more, of 1.5% and 0.75%, then start from the highest point so far. Each step's start is shaken by 0.02 Å, and relaxed without symmetry, by an optimiser of ours, to 0.008 eV/Å, or until its stress is 30% under the highest. So a stress that is marked as not fully relaxed shows only where we stopped, and might have fallen to nothing. No test for saddles follows, and the highest point usually lies slightly past an instability. The datasets are C and Mo_sv, the cutoff is 520 eV, and the Gaussian smearing is 0.15 eV. The bicrystal's mesh is 7×7×1. Stresses are corrected for the basis's own (Pulay) stress, which was found from the bulk's energies, and is +0.0 GPa in r²SCAN. The k-points that are listed for the lattice's runs are counted before the crystal's symmetry reduced them. The paths have no spin. r²SCAN's highest point is also solved from a start with parallel moments on its transition metals, though a rough first run in PBEsol can remove weak ones.", "known_errors": "In our tests, other shaking and a finer k-mesh changed 15 strengths of six boundaries by a median 2%, but one by over 10% (Cu with Bi), and moved Cu's stresses before the peak by up to 9% of its strength, and Al's by about 5%. Merely rerunning an Ir boundary that rearranges changed its strength by up to 12%. Doubling the cell's narrow side lowered the strength of Mo's Σ5 (310) by 11%, and made the Σ3 (111) of Mo and W give way sooner too, but didn't change that of NiAl's Σ5 (310). A second code, our DFT code, with the unstretched cell's height and shear relaxed, gave seven r²SCAN strengths from 5% lower to 0.5% higher. ", "lab_check": "This sort passed its lab check, of the sign of a guest's effect in metals, but with no margin. By the median of two or three boundaries, r²SCAN had the right sign for 36 of 37 pairs of guest and metal that mechanical tests find embrittled, and for 4 of 6 that they find strengthened. Three of those six changes are within 2% of zero, and it wrongly has Th weaken Ir by about 30%. Two more pairs had too few values. Most of the measurements are loose, and the strengths' sizes are unchecked.", "doubts": ["Some of these results are doubtful; see the notes after them."], "the_clean_boundary": {"strain_percent_and_stress_GPa": {"r²SCAN": [[0.0, -0.2], [3.0, 8.6], [6.0, 16.3], [9.0, 22.5], [12.0, 27.7], [15.0, 31.8], [18.0, 35.0], [21.0, 37.5], [21.75, 38.0], [22.5, 25.9, "not fully relaxed"], [24.0, 26.2, "not fully relaxed"]], "PBEsol": [[0.0, -0.6], [3.0, 9.4], [6.0, 17.3], [9.0, 23.7], [12.0, 28.9], [15.0, 33.1], [18.0, 36.3], [21.0, 38.6], [22.5, 39.6], [23.25, 27.6, "not fully relaxed"], [24.0, 27.0, "not fully relaxed"]], "RPBE": [[0.0, -0.8], [3.0, 7.9], [6.0, 15.1], [9.0, 20.7], [12.0, 25.3], [15.0, 29.1], [18.0, 31.9], [21.0, 33.9], [21.75, 22.4, "not fully relaxed"], [22.5, 23.7, "not fully relaxed"], [24.0, 23.7, "not fully relaxed"]]}, "strength_GPa": {"r²SCAN": 38.0, "PBEsol": 39.6, "RPBE": 33.9}, "r²SCAN_at_the_highest_stress": {"mean_sideways_stress_GPa": 25.9, "shear_stress_on_the_plane_GPa": 0.0}, "r²SCAN_structures": {"most_stretched_bond": {"atoms": "Mo–Mo", "length_A": {"at_0_percent": 2.86, "at_the_highest_stress": 3.7}, "its_nearer_atom_from_a_boundary_A": 0.0}, "roomiest_hole": {"at_0_percent": {"radius_to_the_nearest_nucleus_A": 2.1, "that_atom's_first_distance_from_a_boundary_A": 2}, "at_the_highest_stress": {"radius_to_the_nearest_nucleus_A": 2.5, "that_atom's_first_distance_from_a_boundary_A": 0}, "at_24_percent_not_fully_relaxed": {"radius_to_the_nearest_nucleus_A": 3.1, "that_atom's_first_distance_from_a_boundary_A": 0}}, "largest_sideways_slip_between_neighbours_A": {"at_the_highest_stress": 0.3, "at_24_percent_not_fully_relaxed": 0.3}}}, "the_boundary_with_C": {"strain_percent_and_stress_GPa": {"r²SCAN": [[0.0, -5.4], [3.0, 6.6], [6.0, 16.0], [9.0, 23.2], [12.0, 28.4], [15.0, 31.8], [18.0, 32.8], [21.0, 35.2], [24.0, 37.7], [25.5, 38.6], [26.25, 26.5, "not fully relaxed"], [27.0, 25.2, "not fully relaxed"]], "PBEsol": [[0.0, -5.7], [3.0, 6.7], [6.0, 16.4], [9.0, 24.0], [12.0, 29.8], [15.0, 34.1], [18.0, 37.3], [21.0, 36.8], [24.0, 39.4], [27.0, 41.1], [27.75, 28.6, "not fully relaxed"], [28.5, 28.4, "not fully relaxed"], [30.0, 27.8, "not fully relaxed"]], "RPBE": [[0.0, -5.0], [3.0, 6.0], [6.0, 14.6], [9.0, 21.3], [12.0, 26.3], [15.0, 29.9], [18.0, 30.1], [21.0, 32.4], [22.5, 33.3], [23.25, 33.8], [24.0, 21.4, "not fully relaxed"]]}, "last_stress_before_it_first_gave_way_GPa": {"r²SCAN": 31.8, "PBEsol": 37.3, "RPBE": 29.9}, "strength_GPa": {"r²SCAN": 38.6, "PBEsol": 41.1, "RPBE": 33.8}, "r²SCAN_at_the_highest_stress": {"mean_sideways_stress_GPa": 24.4, "shear_stress_on_the_plane_GPa": 0.0}, "r²SCAN_structures": {"most_stretched_bond": {"atoms": "C–Mo", "length_A": {"at_0_percent": 2.12, "at_the_highest_stress": 3.81}, "its_nearer_atom_from_a_boundary_A": 0.0}, "roomiest_hole": {"at_0_percent": {"radius_to_the_nearest_nucleus_A": 2.0, "that_atom's_first_distance_from_a_boundary_A": 1}, "at_the_highest_stress": {"radius_to_the_nearest_nucleus_A": 2.3, "that_atom's_first_distance_from_a_boundary_A": 0}, "at_27_percent_not_fully_relaxed": {"radius_to_the_nearest_nucleus_A": 2.8, "that_atom's_first_distance_from_a_boundary_A": 3}}, "largest_sideways_slip_between_neighbours_A": {"at_the_highest_stress": 1.4, "at_27_percent_not_fully_relaxed": 1.3}}}, "result": {"strength_GPa": {"r²SCAN": 38.6, "PBEsol": 41.1, "RPBE": 33.8}, "change_from_the_clean_boundary_percent": {"r²SCAN": 1.6, "PBEsol": 4.0, "RPBE": -0.4}, "agreement": "The methods span 18% of the highest strength. In r²SCAN, PBEsol and RPBE it's within 10% of the clean boundary, which is too close to tell. In r²SCAN, PBEsol and RPBE a boundary rearranged before its highest stress, so that comparison is less sure."}, "structure": {"about": "The bicrystal at its highest stress, relaxed in r²SCAN, in Cartesian Å. Its boundaries began near 0.5 and 0.0 of its height.", "cell": [[4.462, 0.0, 0.0], [2.231, 3.864, 0.0], [0.0, 0.0, 34.952]], "atoms": ["Mo 3.83 2.55 -0.48", "Mo 0.78 0.11 1.60", "Mo 5.16 2.72 2.51", "Mo 2.90 1.42 3.98", "Mo 0.65 0.15 4.91", "Mo 5.13 2.72 6.08", "Mo 2.90 1.43 7.10", "Mo 0.66 0.14 8.22", "Mo 5.13 2.72 9.30", "Mo 2.90 1.43 10.37", "Mo 0.66 0.14 11.49", "Mo 5.12 2.72 12.52", "Mo 2.90 1.45 13.68", "Mo 0.68 0.14 14.62", "Mo 5.11 2.70 16.08", "Mo 2.87 1.32 17.00", "Mo 5.92 3.76 19.07", "Mo 1.54 1.15 19.98", "Mo 3.81 2.46 21.45", "Mo 6.05 3.72 22.39", "Mo 1.57 1.15 23.55", "Mo 3.80 2.44 24.57", "Mo 6.04 3.73 25.69", "Mo 1.57 1.15 26.77", "Mo 3.80 2.44 27.85", "Mo 6.04 3.73 28.97", "Mo 1.58 1.15 29.99", "Mo 3.80 2.42 31.15", "Mo 6.02 3.73 32.09", "Mo 1.59 1.18 33.56", "C 0.89 1.81 18.03", "C 5.81 2.07 0.56"]}, "notes_on_the_results": {"doubts": ["In r²SCAN, PBEsol and RPBE, the boundary with C gave way in part before its highest stress, so that is a rearranged structure's, and may depend much on the steps and the shaking."]}, "run_times": ["r²SCAN stresses of the perfect crystal, for its lattice, in VASP (1 atoms): 112 s on 16 vCPUs (AMD EPYC).", "PBEsol stresses of the perfect crystal, for its lattice, in VASP (1 atoms): 44 s on 16 vCPUs (AMD EPYC).", "RPBE stresses of the perfect crystal, for its lattice, in VASP (1 atoms): 45 s on 16 vCPUs (Intel Xeon).", "r²SCAN relaxation in VASP, 23 runs (30 to 32 atoms): 906 to 6,016 s each on 32 vCPUs (AMD EPYC, Intel Xeon).", "r²SCAN single point from other starting moments in VASP, 2 runs (30 to 32 atoms): 1,216 to 1,950 s each on 32 vCPUs (AMD EPYC).", "PBEsol relaxation in VASP, 24 runs (30 to 32 atoms): 513 to 7,756 s each on 32 vCPUs (AMD EPYC, Intel Xeon).", "RPBE relaxation in VASP, 22 runs (30 to 32 atoms): 529 to 3,764 s each on 32 vCPUs (AMD EPYC, Intel Xeon)."]}